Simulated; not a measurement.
{"reaction": "WO2Cl2 + HN(CH3)2 → WO2(N(CH3)2)Cl + HCl", "what": "Protolysis in the gas: the N(CH3)2 of HN(CH3)2 takes the place of Cl on W, and that leaves with its H.", "about": "One reaction of two uncharged molecules in the gas. The first is a precursor for atomic layer or chemical vapour deposition, a fragment of one or the product of its earlier exchanges, and the other a co-reactant, etchant, by-product or radical that it may meet. Such reactions run where doses overlap, and are only analogues of those on a surface. The reaction was listed by rule, so the same pair may react faster in another way, and its molecules may never have been made. Each is taken as a monomer, though some, such as BH3 and many of Al's, dimerise. Formulas show which atoms are joined, and no multiple bonds.", "method": {"program": "PySCF 2.15.1, in Gaussian basis sets with density fitting. Elements beyond Kr have scalar-relativistic core potentials, and lighter ones no relativity.", "search": "The learned potential OrbMol-v2 searched each molecule's shapes, conformers and spins. It sought the path from random guesses with the bonds half made, and by drawing the free molecules together, and followed each saddle down on both sides. Isomers of one complex are taken to interconvert freely.", "structures": "The lowest few forms of each molecule and the lowest path's saddles were relaxed in ωB97X-D3(BJ), in def2-TZVP with def2-SVP on C and H. So were that path's intermediates, and the reactants' complex and the deepest one where the potential binds them by over 34 kJ/mol, in one whole spin. That functional also gave the harmonic vibrations (by finite differences), the dipoles, the Mayer bond orders and the Hirshfeld charges, whose free atoms are spherical, spin-restricted Hartree–Fock ones.", "energies": "Single points on those structures in def2-TZVPD, with no counterpoise correction. ωB97M-V is the main method, and each molecule has the spin that is lowest in it. Open shells are unrestricted, and so is a singlet saddle, pair's complex or molecule with a partly filled d shell, where ωB97X-D3(BJ) finds that lower. Those states were tested for stability only in that functional, from which the others start. The d⁰ molecules of Cr, Ru and Os were tested too, unless a doubt says otherwise, but are taken as open shells only where all four functionals prefer that by 8 kJ/mol or more, since exact exchange favours it. Other singlet molecules are restricted and untested. r²SCAN has no exact exchange, and usually puts barriers too low. Spin–orbit coupling is left out, but for the levels of free O, OH and halogen atoms, which are from separate first-order PBE0 runs in our DFT code.", "CCSD(T)": "On restricted Hartree–Fock orbitals with a frozen core, in def2-TZVPP, plus MP2's change on going to def2-QZVPP. It isn't extrapolated to a complete basis. Transition metals' outer s and p shells, and the d shells of Ga to Br and In to I, are correlated in these valence bases with no counterpoise correction, which overbinds their saddles and complexes (by up to 26 kJ/mol, or 39%, in a few tests in MP2).", "thermal_terms": "Ideal gases at 1 bar, of rigid rotors with unscaled harmonic vibrations, each in one conformer. The entropy of modes under about 100 cm⁻¹ is damped by Grimme's formula. All the methods share these terms.", "rates": "Transition-state theory from the free reactants over each saddle, with Eckart's tunnelling. That is in series with their meeting, as hard spheres 5 Å across, and with the products' parting, by detailed balance with such a meeting (or for a single product, with its falling apart at kT/h). They're forward rates, in the limit of high pressure, with any complex in a steady state. An error of 10 kJ/mol changes one eightfold at 300 °C. The shared entropies' error can be tenfold too, and isn't in the spread."}, "known_errors": ["Against measurements on small molecules, ωB97M-V missed three of our five marks. Its reaction enthalpies are off by 7 kJ/mol on average (8%) in 27 cases with no transition metal, which passed, and by 20 (24%) in 14 with one, which missed. Its 16 rates of abstraction are off threefold on average, which passed. Its 12 other rates are off twentyfold, and their changes between like cases by 106%, which missed. The worst are its only two of transition metals: Ti(NMe2)4 with NH3 is ten million times too slow, for no known reason, and Fe(CO)4 with H2, which changes spin, 20,000 times too fast. Its 20 activation energies are off by 7 kJ/mol (42%), which missed. In that order CCSD(T), which lacks that Ti case, is off by 6%, 16%, elevenfold, eightfold and 21%. Four more cases have no calculated rate. Nearly all the rates are of silanes and germanes, and none is of Mo, W, Ru, Rh or Ir, nor of an exchange between centres, a silylation, an addition to an oxo or a transfer of O.", "In 47 random cases with a rate, most of them small, a separate search from other random starts gave one over ten times higher in 1 (2%), by 300,000 times, and over ten times lower in 2.", "DFT refines only the potential's lowest saddle for a stage, unless that fails. "], "molecules": {"WO2Cl2": {"spin": "singlet", "reacting_bonds": ["W–Cl 2.25 Å, order 1.09"], "charges_e": ["W +0.78"], "dipole_D": 1.84, "symmetry_number": 2}, "HN(CH3)2": {"spin": "singlet", "reacting_bonds": ["H–N 1.01 Å, order 0.98"], "dipole_D": 1.07, "symmetry_number": 1}, "WO2(N(CH3)2)Cl": {"spin": "singlet", "reacting_bonds": ["W–N 1.91 Å, order 1.19"], "charges_e": ["W +0.77"], "dipole_D": 5.06, "symmetry_number": 1}, "HCl": {"spin": "singlet", "reacting_bonds": ["H–Cl 1.28 Å, order 0.99"], "dipole_D": 1.26, "symmetry_number": 1}}, "reaction_enthalpy_at_298_K_kJ_mol": {"ωB97M-V": 7.0, "PW6B95-D3(BJ)": 9.6, "PBE0-D3(BJ)": 8.0, "r²SCAN-D4": 10.2, "CCSD(T)": 1.0, "range": "9.2 kJ/mol, of values near zero", "signs": "too near zero to tell"}, "of_which_zero_point_kJ_mol": -12.1, "reaction_entropy_at_298_K_J_mol_K": -19.1, "ωB97M-V_reaction_free_energy_at_1_bar_kJ_mol": {"100 °C": 14.5, "200 °C": 16.7, "300 °C": 18.7, "400 °C": 20.7}, "paths": [{"whole_spin": "singlet", "tries": 128, "path": "The lowest found. A lower one may exist.", "stages": [{"saddle_between": "the reactants' complex and the products' complex, by descents on the potential, whose saddle is like this one", "imaginary_mode_cm-1": "373i", "enthalpy_over_the_free_reactants_at_298_K_kJ_mol": {"ωB97M-V": 36.9, "PW6B95-D3(BJ)": 40.4, "PBE0-D3(BJ)": 27.5, "r²SCAN-D4": 24.4, "CCSD(T)": 30.2, "range": "16.0 kJ/mol, 50% of their mean size", "signs": "agree"}, "of_which_zero_point_kJ_mol": -10.1, "entropy_at_298_K_J_mol_K": -164.8, "parting": ["W–Cl 3.07 Å, order 0.24", "H–N 1.49 Å, order 0.20"], "forming": ["W–N 2.01 Å, order 0.87", "H–Cl 1.41 Å, order 0.72"], "charge_on_the_first_reactants_atoms_e": -0.2, "structure_Å": "W 0.00 0.00 0.00; Cl -1.67 0.70 1.38; Cl -1.56 -2.62 0.35; O 0.66 1.43 -0.62; O 1.28 -0.79 0.77; C 0.61 -1.73 -2.41; H 1.16 -2.38 -1.70; H 1.32 -1.04 -2.89; H 0.15 -2.37 -3.18; N -0.43 -1.00 -1.69; H -1.16 -1.99 -0.85; C -1.30 -0.19 -2.56; H -0.72 0.52 -3.15; H -2.03 0.37 -1.95; H -1.87 -0.85 -3.23"}], "lowest_complexes_found": [{"what": "the reactants' complex", "enthalpy_over_the_free_reactants_at_298_K_kJ_mol": {"ωB97M-V": -106.6, "PW6B95-D3(BJ)": -100.6, "PBE0-D3(BJ)": -103.0, "r²SCAN-D4": -102.5, "range": "6.0 kJ/mol, 6% of their mean size", "signs": "agree"}, "entropy_at_298_K_J_mol_K": -175.7, "parting": ["W–Cl 2.36 Å, order 0.90", "H–N 1.02 Å, order 0.94"], "forming": ["W–N 2.27 Å, order 0.47", "H–Cl 2.65 Å, order 0.00"], "charge_on_the_first_reactants_atoms_e": -0.31}]}], "rates": {"°C": [100, 200, 300, 400], "log10_rate_constant_cm3_per_molecule_and_s": {"ωB97M-V": [-20.2, -19.1, -18.3, -17.7], "PW6B95-D3(BJ)": [-20.7, -19.5, -18.6, -17.9], "PBE0-D3(BJ)": [-18.9, -18.0, -17.4, -16.9], "r²SCAN-D4": [-18.5, -17.7, -17.1, -16.7], "CCSD(T)": [-19.3, -18.3, -17.6, -17.1], "range": [2.2, 1.8, 1.5, 1.2]}, "ωB97M-V_log10_chance_per_collision": [-10.8, -9.7, -8.9, -8.3], "ωB97M-V_limited_at_300_°C_by": "a saddle", "ωB97M-V_tunnelling_factor_at_the_highest_saddle": [1.1, 1.1, 1.0, 1.0]}, "run_times": ["search over shapes, conformers and spins, with the learned potential OrbMol-v2, 4 runs (2 to 13 atoms): 10 to 46 s each on 4 vCPUs (AMD EPYC, Intel Xeon).", "ωB97X-D3(BJ) relaxations and vibrations, and single points in four functionals, in PySCF, 2 runs (5 to 13 atoms): 180 to 574 s each on 8 vCPUs (AMD EPYC, Intel Xeon).", "ωB97X-D3(BJ) relaxations and vibrations, and single points in four functionals, in PySCF, 2 runs (2 to 10 atoms): 8 to 95 s each on 4 vCPUs (AMD EPYC).", "search for a reaction's path, with the learned potential OrbMol-v2, 2 runs (15 atoms): 224 to 438 s each on 16 vCPUs (AMD EPYC, Intel Xeon).", "ωB97X-D3(BJ) saddle search and vibrations, and single points in four functionals, in PySCF (15 atoms): 1,788 s on 8 vCPUs (AMD EPYC).", "ωB97X-D3(BJ) relaxation of a complex, its vibrations, and single points in four functionals, in PySCF (15 atoms): 1,987 s on 8 vCPUs (AMD EPYC).", "CCSD(T) in a triple-zeta basis, and MP2 in that and a quadruple-zeta one, in PySCF (15 atoms): 4,059 s on 32 vCPUs (Intel Xeon).", "CCSD(T) in a triple-zeta basis, and MP2 in that and a quadruple-zeta one, in PySCF (5 atoms): 248 s on 8 vCPUs (AMD EPYC).", "CCSD(T) in a triple-zeta basis, and MP2 in that and a quadruple-zeta one, in PySCF, 2 runs (2 to 10 atoms): 4 to 91 s each on 4 vCPUs (AMD EPYC).", "CCSD(T) in a triple-zeta basis, and MP2 in that and a quadruple-zeta one, in PySCF (13 atoms): 2,384 s on 16 vCPUs (AMD EPYC)."]}